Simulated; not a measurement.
{"property": "ideal tensile strength", "host": "GaN", "host_structure": "zinc-blende", "load": "tension along [1 1 1]", "series": ["Ideal strengths of zinc-blende GaN", "The ideal strength of zinc-blende crystals in tension along [1 1 1]"], "definition": "The crystal is stretched along [1 1 1], which is z, with its atoms and the other five stresses relaxed. The x axis is along [1 -1 0]. The ideal strength is the first peak of the true stress against the engineering strain, along a path that keeps the cell's periodicity and the symmetry that the load leaves. It is an upper bound for a crystal with no defects, and real ones usually fail far below it.", "method": "r²SCAN, PBEsol and RPBE each relaxed the crystal and followed its own path, in VASP 6.6.1 (a patched build), in a cell of 2 atoms with 10,648 k-points and Gaussian smearing of 0.1 eV. All values are from plane waves to 600 eV and the PAW datasets Ga_h and N_GW_new. Stresses were corrected for the basis's Pulay stress. An optimiser of ours relaxed whatever the load's symmetry leaves free, until what was left should change the stress by about 1% or 0.02 GPa, though a point, even the peak, can be some 6% high where the crystal is about to give way. The highest point was then nudged, within that symmetry, and relaxed again more tightly. A fall of under 2% or 0.03 GPa isn't counted as a peak. The peak is the highest calculated point, so its strain can be off by half a step, and its stress can be about 2% low. HSE06 is a single point at r²SCAN's peak, on 216 k-points. Its stress is the slope of its energy along that path, with r²SCAN's change to the finer mesh added, so it only estimates its own peak. The runs had no spin. r²SCAN's path was tested near its highest stress, and further back if it was unstable there. The test took the phonons by finite displacements (Phonopy), at the 16 wavevectors of a supercell of 32 atoms with 108 k-points, and long waves in every direction from the elastic constants under that stress. It misses instabilities at other wavevectors, and any that has healed by that strain. Wavevectors are in the conventional cell's reciprocal vectors. Gaps are those on the k-mesh. There is no spin–orbit coupling, zero-point motion or temperature.", "known_errors": "On the cases calculated so far, the main method missed its check against published measurements, most of them taken from abstracts or at second hand: the limit in tension should be at least the strength of the best whiskers, nanowires and sheets, and was 2.4 times that at the median of 31 axes. But it was over 10% below in 5, mostly fcc metals along [1 1 0], whose measurements are themselves doubtful. Over all, the order was right in 84% of the pairs whose measurements differ by over 30%. In a sample of cases, a finer k-mesh with less smearing moved most peaks by under 1%, but several metals' by up to 7%. Where a curve pauses, the mesh can also decide whether that pause counts as the first peak, and so change the value severalfold. Single points in a second code, our DFT code, on the same structures gave most peak stresses within 2%, and all over 1 GPa within 6%. Where PBEsol's peak was estimated in the same way as HSE06's, as a test, it missed that functional's own by 1% at the median, but by over 10% in a few cases.", "peak_stress_GPa": {"r2SCAN": 34.6, "PBEsol": 33.6, "RPBE": 26.2, "HSE06": 35.0}, "agreement": "The methods span 8.8 GPa, or 27% of their mean size.", "strain_at_the_peak_percent": {"r2SCAN": 13.6, "PBEsol": 13.8, "RPBE": 12.5}, "how_the_path_ends": {"r2SCAN, PBEsol and RPBE": "The stress passes through a smooth peak."}, "earlier_instability": "In r²SCAN no tested phonon or long wave is clearly unstable at a strain of 12.5%, where the stress is 99% of its highest.", "peak_stress_over_modulus_under_this_load_r2SCAN": 0.092, "unstrained_crystal": {"space_group": "F-43m (216)", "conventional_cell_to_which_the_indices_refer": {"r2SCAN": {"a_ang": 4.504}, "PBEsol": {"a_ang": 4.502}, "RPBE": {"a_ang": 4.586}}, "modulus_under_this_load_from_the_elastic_constants_r2SCAN_GPa": 376, "the_same_from_a_parabola_through_the_path's_first_three_points_r2SCAN_GPa": 384, "structure_r2SCAN": {"cell_ang": [[-1.593, -0.919, 2.601], [1.593, -0.919, 2.601], [0.0, 1.839, 2.601]], "atoms_ang": ["Ga 0.000 0.000 0.000", "N 0.000 0.000 1.950"]}}, "path_r2SCAN": {"columns": ["strain_percent", "stress_GPa", "energy_meV_per_atom", "volume_change_percent", "strain_along_x_percent", "strain_along_y_percent", "the_Ga–N_bond_that_stretches_most_ang", "gap_eV"], "rows": ["0.0 | 0.0 | 0.0 | 0.0 | 0.0 | 0.0 | 1.95 | 2.13", "1.0 | 3.79 | 1.3 | 0.7 | -0.2 | -0.2 | 1.962 | 2.05", "2.5 | 9.26 | 8.2 | 1.7 | -0.4 | -0.4 | 1.98 | 1.93", "5.0 | 17.8 | 32.0 | 3.4 | -0.8 | -0.8 | 2.015 | 1.69", "7.5 | 25.3 | 69.8 | 5.4 | -1.0 | -1.0 | 2.059 | 1.41", "10.0 | 31.1 | 119.0 | 7.4 | -1.2 | -1.2 | 2.112 | 1.14", "12.5 | 34.4 | 176.0 | 9.7 | -1.2 | -1.2 | 2.188 | 0.91", "13.6 | 34.6 | 202.4 | 10.9 | -1.2 | -1.2 | 2.23 | 0.85", "15.0 | 34.1 | 235.7 | 12.4 | -1.2 | -1.2 | 2.285 | 0.8", "17.5 | 28.2 | 289.9 | 15.5 | -0.9 | -0.9 | 2.435 | 0.98"]}, "tests_of_stability_r2SCAN": {"columns": ["strain_percent", "lowest_phonon", "stiffness_of_the_softest_long_wave_GPa"], "rows": ["12.5 | 3.48 THz at q = (0, 0.5, -0.5) | 45.9"]}, "path_PBEsol_strain_percent_and_stress_GPa": "0.0 -0.01; 1.0 3.59; 2.5 8.78; 5.0 17.0; 7.5 24.1; 10.0 29.9; 12.5 33.3; 13.8 33.6; 15.0 33.5; 15.6 32.5; 16.2 31.6; 17.5 28.4", "path_RPBE_strain_percent_and_stress_GPa": "0.0 -0.01; 1.0 3.21; 2.5 7.84; 5.0 14.9; 7.5 20.8; 10.0 24.9; 12.5 26.2; 13.8 25.8; 15.0 24.0", "at_the_highest_stress_r2SCAN": {"space_group": "R3m (160)", "stresses_xx_yy_zz_yz_xz_xy_GPa_tension_positive": [-0.01, -0.01, 34.6, 0.0, 0.0, 0.0], "bonds_in_the_cell_with_their_lengths_unstrained_and_here_ang": ["1 Ga–N: 1.95 to 2.23", "3 Ga–N: 1.95 to 1.96"], "structure": {"cell_ang": [[-1.573, -0.908, 2.954], [1.573, -0.908, 2.954], [0.0, 1.817, 2.954]], "atoms_ang": ["Ga 0.000 0.000 -0.007", "N 0.000 0.000 2.223"]}}, "gaps_there_on_HSE06's_mesh_eV": {"HSE06": 1.62, "r2SCAN": 0.85}, "run_times": ["r²SCAN relaxation of the crystal, in VASP (2 atoms): 125 s on 16 vCPUs (AMD EPYC).", "r²SCAN relaxations along the path, in VASP (2 atoms): 1,213 s on 16 vCPUs (Intel Xeon).", "HSE06 single point at the peak, in VASP (2 atoms): 199 s on 32 vCPUs (AMD EPYC).", "r²SCAN single point at the peak, in VASP (2 atoms): 23 s on 16 vCPUs (AMD EPYC).", "r²SCAN phonons and stiffness of the unstrained crystal, in VASP (32 atoms): 3,163 s on 32 vCPUs (AMD EPYC).", "r²SCAN phonons and stiffness of the strained crystal, in VASP (32 atoms): 6,208 s on 32 vCPUs (AMD EPYC).", "PBEsol relaxation of the crystal, in VASP (2 atoms): 15 s on 16 vCPUs (AMD EPYC).", "PBEsol relaxations along the path, in VASP (2 atoms): 497 s on 16 vCPUs (Intel Xeon).", "RPBE relaxation of the crystal, in VASP (2 atoms): 27 s on 16 vCPUs (Intel Xeon).", "RPBE relaxations along the path, in VASP (2 atoms): 364 s on 16 vCPUs (Intel Xeon)."]}